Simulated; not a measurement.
{"formula": "Cu6TiTaS8", "space_group": "P-4m2", "property": "Bader charges", "method": {"name": "r²SCAN, with Bader's analysis of the density", "program": "our DFT code", "known_error": "In our tests on over 100 crystals, our DFT code's and VASP's mean charges of an element differed by 0.01 e in the median, and by about 0.3 e at most, in perchlorates, where our DFT code's match a calculation with all the electrons."}, "notes": ["A Bader charge is not an oxidation state: in a salt it's usually smaller, and in an alloy it also counts how the atoms share the space.", "Our own script averages the atoms' charges, and gives any maximum of the density on a bond between two like atoms of a non-metal or metalloid to those atoms.", "Electrons between the atoms, as in an electride, count as an atom's unless the density has a maximum there.", "The values leave out spin–orbit coupling."], "structure": {"cell": {"a": 7.747, "c": 5.483}, "sites": [["Cu", "1a", 0, 0, 0], ["Cu", "1b", 0.5, 0.5, 0], ["Cu", "4i", 0.2516, 0.2516, 0.5], ["Ti", "1c", 0.5, 0.5, 0.5], ["Ta", "1d", 0, 0, 0.5], ["S", "4j", 0.2426, 0, 0.2582], ["S", "4k", 0.2617, 0.5, 0.2607]], "relaxed_in": "r²SCAN", "starting_structure": "a guess, made by putting other elements into another crystal's structure, and relaxing or resizing it with learned potentials"}, "values": {"mean_charges_e": {"Cu": 0.51, "Ti": 1.66, "Ta": 1.86, "S": -0.82}, "mean_basin_volumes_Å3": {"Cu": 14.2, "Ti": 9.1, "Ta": 12.9, "S": 27.8}}, "ground_state": {"method": "r²SCAN", "program": "our DFT code", "energy_above_hull_meV_per_atom": 12, "magnetic_order": "none"}, "notes_on_the_results": {"notes": ["The remaining notes are on the crystal's structure and ground state.", "The ground state's Fermi level lies about 0.2 eV below a gap of about 2.1 eV, with 1 hole between them for every 16 atoms."]}, "run_times": {"this_property": ["Our DFT code, r²SCAN single point with Bader charges (16 atoms, 648 k-points): 46 s on 16 vCPUs (AMD EPYC)."]}}